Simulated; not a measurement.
{"formula": "Mo3IrB3", "space_group": "Cmcm", "property": "plasma frequency and Fermi velocity", "method": {"name": "r²SCAN", "program": "The DFT code and BoltzTraP2 26.3.1", "known_error": "In our tests on 28 metals, its plasma frequencies missed the measured ones by 13% in the median and were mostly too high, most of all in the magnets Fe and FeSn, at 1.7 and 2.6 times the measured."}, "notes": ["BoltzTraP2 interpolated the bands from 4250 irreducible k-points. The sums over the Fermi surface are at 300 K, without spin–orbit coupling. The plasma frequency is Drude's, unscreened. All electrons are taken to have one mean free path λ, which isn't calculated. Correlations that make electrons heavier are left out."], "structure": {"cell": {"a": 3.198, "b": 8.662, "c": 11.14}, "sites": [["Mo", "4c", 0, 0.0005, 0.25], ["Mo", "8f", 0, 0.2842, 0.6151], ["Ir", "4a", 0, 0, 0], ["B", "4c", 0, 0.2941, 0.25], ["B", "8f", 0, 0.4084, 0.1118]], "relaxed_in": "r²SCAN", "starting_structure": "a guess, made by putting other elements into another crystal's structure, and relaxing or resizing it with learned potentials"}, "values": {"plasma_frequency_eV": 3.85, "rms_fermi_velocity_1e5_m_per_s": 3.53, "resistivity_times_mean_free_path_1e-16_ohm_m2": 12.6, "lowest_plasma_frequency_eV": 3.52, "highest_plasma_frequency_eV": 4.38, "resistivity_times_mean_free_path_along_best_axis_1e-16_ohm_m2": 10.0, "resistivity_times_mean_free_path_along_worst_axis_1e-16_ohm_m2": 15.0}, "ground_state": {"method": "r²SCAN", "program": "dft", "energy_above_hull_meV_per_atom": 49, "magnetic_order": "none"}, "notes_on_the_results": {"notes": ["The plasma frequency is 4.38 eV along c, 3.59 along b and 3.52 along a, with a root mean square of 3.85. On their own k-mesh, these sums have 0.50 states per eV and atom at the Fermi level.", "The resistivity times λ is 10.0 × 10⁻¹⁶ Ω m² along c, 14.0 along b and 15.0 along a, with a harmonic mean of 12.6."]}, "run_times": {"this_property": ["r²SCAN single point with band energies, 13 runs (14 atoms, 288 k-points): from 9 s (bands at 96 k-points) to 24 s (bands at 1,062 k-points) on 16 vCPUs (AMD EPYC), summing to 3.8 min.", "BoltzTraP2, band interpolation and Boltzmann transport, 4 runs (14 atoms, 10 bands): from 3 s (96 irreducible k-points) to 17 s (1,605 irreducible k-points) on 4 vCPUs (AMD EPYC), summing to 29 s.", "BoltzTraP2, band interpolation and Boltzmann transport (14 atoms, 10 bands, 4,250 irreducible k-points): 60 s on 32 vCPUs (AMD EPYC).", "Together these used 94 vCPU-minutes."]}}